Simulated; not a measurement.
{"formula": "ZnSb2", "space_group": "P4_32_12", "property": "Bader charges", "method": {"name": "r²SCAN+rVV10, with Bader's analysis of the density", "program": "our DFT code", "known_error": "In our tests on over 100 crystals, our DFT code's and VASP's mean charges of an element differed by 0.01 e in the median, and by about 0.3 e at most, in perchlorates, where our DFT code's match a calculation with all the electrons."}, "notes": ["A Bader charge is not an oxidation state: in a salt it's usually smaller, and in an alloy it also counts how the atoms share the space.", "Our own script averages the atoms' charges, and gives any maximum of the density on a bond between two like atoms of a non-metal or metalloid to those atoms.", "The values leave out spin–orbit coupling.", "The remaining notes are on the crystal's structure and ground state.", "Without spin–orbit coupling, a narrow gap in r²SCAN+rVV10 of a compound of Sb, Te, Hg or Tl can be too wide as well as too narrow."], "structure": {"cell": {"a": 5.919, "c": 20.995}, "sites": [["Zn", "8b", 0.1472, 0.3481, 0.1971], ["Sb", "8b", 0.0192, 0.9818, 0.6262], ["Sb", "8b", 0.1609, 0.6718, 0.452]], "relaxed_in": "r²SCAN+rVV10", "starting_structure": "a guess, made by putting other elements into another crystal's structure, and relaxing or resizing it with learned potentials"}, "values": {"mean_charges_e": {"Zn": 0.31, "Sb": -0.16}, "mean_basin_volumes_Å3": {"Zn": 19.6, "Sb": 36.2}}, "ground_state": {"method": "r²SCAN+rVV10", "program": "our DFT code", "energy_above_hull_meV_per_atom": 10, "magnetic_order": "none"}, "notes_on_the_results": {"notes": ["The remaining notes are on the crystal's structure and ground state.", "The crystal lies 10 meV per atom above another structure of this formula, one built by analogy with a form of ZnAs₂, in space group P2_1/c."]}, "run_times": {"this_property": ["Our DFT code, r²SCAN+rVV10 single point with Bader charges (24 atoms, 50 k-points): 40 s on 16 vCPUs (AMD EPYC)."]}}